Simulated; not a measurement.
{"property": "nucleation of a metal on a surface: a small cluster, flat against heaped", "metal": "Cu", "atoms": 6, "substrate": "Ir(111)", "series": ["Cu clusters on Ir(111), by the number of atoms", "Clusters of 6 atoms on Ir(111), by the metal", "Clusters of 6 Cu atoms, by the substrate"], "slab": "The slab was cut from the bulk crystal, and its lowest 32 atoms are held. Its cell has 64 atoms.", "method": "Plane-wave PAW DFT, with a dipole correction, a 3×3 k-mesh and 0.15 eV of Gaussian smearing, from which the energies are extrapolated to none. r²SCAN+rVV10 (cutoff 570 eV) chose the structures. RPBE (420 eV) and PBEsol (420 eV) relaxed those again wherever they give a value, with no wider search. Each of these has its own lattice constant. In the DFT code each final energy had a search for lower electronic states with collinear spins, which doesn't try every magnetic order. There is no spin–orbit, zero-point or thermal term, and no vibrations were calculated. The free atom is in each method's lowest state, which needn't be the real atom's.", "search": "The learned potentials PET-MAD-S v1.6.0 and PET-OMat-S v1.0.0 (with D3) relaxed 200 random, grown and altered starts, and any that split or came within 4.3 Å of its periodic image was dropped. r²SCAN+rVV10 at 450 eV on a 2×2 k-mesh shifted off Γ began to relax 21 of their low structures, and went on with 7, of which 3 had the full settings. A potential also chose some of the relaxations' steps, but every structure here ends on DFT's own forces (at most 0.06 eV/Å, or 0.08 in the other relaxed methods).", "definitions": "A cluster is heaped if an atom sits on top of others, or stands over 1.2 Å above one and clearly further from the slab, so an upright one counts. Any other is called flat, and can be tilted, puckered or even three-dimensional. Either may be a saddle. One under which a bond of the slab has parted counts apart, as reacted. Reactions, alloying and defects weren't searched for. But for their difference, the energies are of the lower of flat and heaped, and a positive binding is a gain.", "known_errors": "This method missed our own marks against measurements. In r²SCAN+rVV10, dimers' binding on metals had a median error of 47% (0.09 eV; always guessing the measured median gives 34%), too strong in 6 of 14, with the right sign in 10 of 11 changes over 0.1 eV. Lone atoms' binding, nearly all on metals, had a median error of 26% (0.53 eV; always guessing the measured median gives 15%), too strong in 21 of 26, with the right sign in 48 of 62 changes over 0.1 eV. Whether the flat cluster of six is the lower gave the observed wetting in 50 of 59 pairs, and wrongly said 'wets' in 9 and 'does not wet' in 0, while guessing that metals alone are wetted gets 50. No nitride, silica or passivated face was among these. A search of twice the effort from another seed, on 25 random pairs of this sort, ended over 0.1 eV lower for 8 of 129 structures and as much higher for 1 (by at most 1.2 eV, or 11% of that one's binding against free atoms). It found 6 forms that the first hadn't, and missed 3. With a denser mesh (and a metal one layer thicker) or a wider sheet, the binding per atom of 12 clusters of four against free atoms moved by at most 0.09 eV (2%). Heaped less flat moved by at most 0.11 eV (10% of its mean size), but for one case whose new search missed the lowest heap, by 2.0 eV.", "energies_eV": {"heaped less flat, for the whole cluster (positive if flat is lower)": {"r²SCAN+rVV10": 0.86, "RPBE": 0.57, "PBEsol": 0.8}, "binding per atom, against lone adatoms": {"r²SCAN+rVV10": 0.31, "RPBE": 0.21, "PBEsol": 0.3}, "binding of the last atom, against a lone adatom": {"r²SCAN+rVV10": 0.45, "RPBE": 0.31, "PBEsol": 0.44}, "energy per atom over the bulk metal": {"r²SCAN+rVV10": 0.17, "RPBE": 0.08, "PBEsol": 0.19}, "binding per atom, against free atoms": {"r²SCAN+rVV10": 3.96, "RPBE": 2.96, "PBEsol": 3.89}, "binding against two clusters, of 4 and 2 atoms": {"r²SCAN+rVV10": 0.74, "RPBE": 0.52, "PBEsol": 0.73}, "binding against two clusters, of 3 and 3 atoms": {"r²SCAN+rVV10": 0.63, "RPBE": 0.43, "PBEsol": 0.63}}, "agreement_on_the_sign": {"heaped less flat, for the whole cluster (positive if flat is lower)": "all 3 methods agree", "binding per atom, against lone adatoms": "all 3 methods agree"}, "structures_in_r²SCAN+rVV10": {"surface_cell_ang": [[10.84, 0.0], [5.42, 9.39]], "flat": {"shape": "planar", "raised_atoms": 0, "distances_between_neighbours_ang": [2.52, 2.52, 2.52, 2.55, 2.55, 2.55, 2.55, 2.55, 2.55], "each_atom's_nearest_in_the_slab_ang": ["Ir 2.54, Ir 2.61, Ir 2.61", "Ir 2.54, Ir 2.61, Ir 2.61", "Ir 2.54, Ir 2.61, Ir 2.61", "Ir 2.49, Ir 2.49, Ir 2.64", "Ir 2.49, Ir 2.49, Ir 2.64", "Ir 2.49, Ir 2.49, Ir 2.64"], "heights_over_the_clean_slab's_highest_atom_but_H_ang": [2.05, 2.05, 2.05, 2.0, 2.0, 2.0], "largest_move_of_a_slab_atom_but_H_ang": 0.07, "bader_charge_e": 0.97, "atoms'_Hirshfeld_moments_muB": [0.0, 0.0, 0.0, 0.0, 0.0, 0.0], "moment_of_the_cell_muB": 0.0, "work_function_eV": 4.43, "binding_within_the_cluster_lifted_off_and_frozen_eV": 11.4, "binding_of_that_frozen_cluster_to_the_slab_eV": 12.37, "distance_to_its_periodic_image_ang": 5.7, "atoms_from_its_middle_ang": ["Cu -1.26 0.73 0.03", "Cu 1.26 0.73 0.03", "Cu 0.00 -1.45 0.03", "Cu -2.55 -1.47 -0.03", "Cu 2.55 -1.47 -0.03", "Cu 0.00 2.95 -0.03"], "nearest_slab_atoms_ang": ["Ir 2.75 0.04 -1.99", "Ir 1.41 2.37 -1.99", "Ir -2.75 0.04 -1.99", "Ir -1.41 2.37 -1.99", "Ir 1.35 -2.40 -1.99", "Ir -1.35 -2.40 -1.99", "Ir 0.00 0.00 -2.06", "Ir 4.08 -2.35 -1.99", "Ir 0.00 4.71 -1.99", "Ir -4.08 -2.35 -1.99"]}, "heaped": {"shape": "three-dimensional", "raised_atoms": 1, "distances_between_neighbours_ang": [2.31, 2.38, 2.38, 2.52, 2.52, 2.55, 2.55, 2.56, 2.58, 2.58], "each_atom's_nearest_in_the_slab_ang": ["Ir 2.56, Ir 2.56, Ir 2.61", "Ir 2.54, Ir 2.57, Ir 2.62", "Ir 3.92", "Ir 2.50, Ir 2.51, Ir 2.65", "Ir 2.54, Ir 2.57, Ir 2.62", "Ir 2.50, Ir 2.51, Ir 2.65"], "heights_over_the_clean_slab's_highest_atom_but_H_ang": [2.02, 2.04, 3.86, 2.02, 2.04, 2.02], "largest_move_of_a_slab_atom_but_H_ang": 0.06, "bader_charge_e": 0.88, "atoms'_Hirshfeld_moments_muB": [0.0, 0.0, 0.0, 0.0, 0.0, 0.0], "moment_of_the_cell_muB": 0.0, "work_function_eV": 4.34, "binding_within_the_cluster_lifted_off_and_frozen_eV": 11.14, "binding_of_that_frozen_cluster_to_the_slab_eV": 11.77, "distance_to_its_periodic_image_ang": 5.8, "atoms_from_its_middle_ang": ["Cu 0.87 0.50 -0.31", "Cu -1.71 0.49 -0.29", "Cu -0.35 -0.20 1.53", "Cu 2.08 -1.74 -0.31", "Cu -0.43 -1.73 -0.29", "Cu -0.46 2.67 -0.31"], "nearest_slab_atoms_ang": ["Ir 2.27 -0.25 -2.31", "Ir 0.92 2.09 -2.31", "Ir 0.86 -2.67 -2.30", "Ir -1.88 2.08 -2.30", "Ir -0.50 -0.29 -2.39", "Ir -3.22 -0.28 -2.30", "Ir -1.85 -2.64 -2.30", "Ir 3.59 -2.63 -2.30", "Ir -0.48 4.43 -2.30"]}}, "lone_adatom": {"binding_against_the_free_atom_eV": {"r²SCAN+rVV10": 3.66, "RPBE": 2.75, "PBEsol": 3.59}, "in_r²SCAN+rVV10": {"each_atom's_nearest_in_the_slab_ang": ["Ir 2.49, Ir 2.49, Ir 2.49"], "heights_over_the_clean_slab's_highest_atom_but_H_ang": [1.93], "largest_move_of_a_slab_atom_but_H_ang": 0.04, "bader_charge_e": 0.3, "atoms'_Hirshfeld_moments_muB": [0.0], "moment_of_the_cell_muB": 0.0, "work_function_eV": 5.02}}, "free_atom's_unpaired_electrons": {"r²SCAN+rVV10": 1.0, "RPBE": 1.0, "PBEsol": 1.0}, "bulk_metal_cohesive_energy_eV": {"r²SCAN+rVV10": 4.14, "RPBE": 3.04, "PBEsol": 4.08}, "clean_slab_in_r²SCAN+rVV10": {"work_function_eV": 5.57}, "other_runs": "Those of the lone adatom, the clean slab and the other references are in this pair's record of two atoms, and each smaller cluster's in its own.", "run_times": ["search for a cluster's structures on the learned potential PET-MAD-S v1.6.0 (70 atoms): 460 s on 8 vCPUs (Intel Xeon).", "search for a cluster's structures on the learned potential PET-OMat-S v1.0.0 (70 atoms): 275 s on 8 vCPUs (AMD EPYC).", "r²SCAN+rVV10 points of a first look at a cluster (first steps chosen on PET-MAD-S v1.6.0, corrected to them), in the DFT code, 11 runs (70 atoms): 76 to 89 s each on 8 vCPUs (AMD EPYC).", "r²SCAN+rVV10 points of a first look at a cluster (first steps chosen on PET-OMat-S v1.0.0, corrected to them), in the DFT code, 10 runs (70 atoms): 72 to 87 s each on 8 vCPUs (AMD EPYC).", "r²SCAN+rVV10 points that relax a cluster, with the search for lower states (first steps chosen on PET-OMat-S v1.0.0, corrected to them), in the DFT code, 3 runs (70 atoms): 644 to 707 s each on 16 vCPUs (AMD EPYC).", "RPBE points that relax a cluster, with the search for lower states (first steps chosen on PET-OMat-S v1.0.0, corrected to them), in the DFT code, 2 runs (70 atoms): 601 to 743 s each on 16 vCPUs (AMD EPYC, Intel Xeon).", "PBEsol points that relax a cluster, with the search for lower states (first steps chosen on PET-OMat-S v1.0.0, corrected to them), in the DFT code, 2 runs (70 atoms): 290 to 407 s each on 16 vCPUs (AMD EPYC).", "r²SCAN+rVV10 single points of a cluster lifted off its slab, with the search for lower states, in the DFT code, 2 runs (6 atoms): 62 to 82 s each on 8 vCPUs (AMD EPYC)."]}